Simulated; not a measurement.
{"series": "Thermal ALD from [RuCl2(CO)3]2 and Al(CH3)3 and then H2", "what_changes": "the film or its face", "about": "These values are gathered from the members' own records, and the series may have further members that aren't given here. A pair of members is compared in the methods that have both. The methods disagree on it if two put it in opposite orders, each by more than any stated margin, and it's otherwise too close to tell if one is within that margin. Signs are counted likewise. A percentage is null where the mean size is within the margin. Agreement between methods doesn't show that they're right.", "quantities": [{"quantity": "the lowest temperature at which the precursor by itself goes on depositing its metal, or a carbide, nitride, oxide or phosphide of it, in K", "methods_and_checks": ["Our own mean-field simulations of thermal ALD on one face of the film, every 25 °C from 50 to 650 °C, with rate constants from plane-wave DFT: rev-vdW-DF2's structures and vibrations, and each functional's single points. Doses are 10 Pa of the precursor for 2 s and 100 Pa of each co-reactant for 10 s. optB88-vdW is close kin to rev-vdW-DF2, and RPBE has no dispersion, which can give a molecule a false barrier to landing. The model has only the film's own surface and buries free carbon only where a quantity says so, so it can miss the decomposition that ends a real window. It assumes that by-products never return, so that an uphill cycle can run, that a dose of Si or B limits itself, and that just one layer of a compound film can react in a cycle, and mixes freely. It also assumes that H and a co-reactant's own species don't crowd the precursor's, though in DFT's layers they do. Many windows rest on that, so a note gives rev-vdW-DF2's value with shared crowding where it differs. Each cycle has its own list of steps, whose choice can change a carbon-bearing precursor's growth hundreds of times, and decide whether there is any. A full layer can jam, since a step's products need their whole size in it, which can give a false lack of growth. Growth can be very sensitive to those sizes: making one residue 7% smaller cut one cycle's a hundredfold, and giving fragments that differ only in H their own sizes, in place of one, moved some onsets by over 200 K, in several functionals alike. Growth counts as the film's where it's near its composition, the precursor doesn't go on depositing with its residues, and no one foreign solid stays favoured, with over one atom a nm² of its foreign elements on the face, through all the doses (in unlimited growth, the precursor's) of the last cycle, or of most of the last ones where they swing. One usually is after some dose, so a real film may be impure. Growth doesn't count as self-limited where a longer dose of the precursor, or of a co-reactant with Al or Zn, was found to raise the deposit steeply, to several layers. All four functionals put every checked deposition from a halide, a carbonyl or RuO4 too far uphill, by about half of its enthalpy's mean size, so a lack of growth, or etching, may be false even where they agree. This model missed our pass mark against published processes (70% of each outcome right, and temperatures within 50 K, better than guessing their median and 75% in order). So did an earlier version, whose cases guided its changes. It ran at its own doses, on flat faces, and is fitted to no case, but wasn't built blind to any. Growth counted, self-limited or not, at any temperature that the paper tried, unless one foreign solid stayed favoured. The figures are rev-vdW-DF2's. Its new cases are too few for a pass. Of 6 processes that grew the metal, it grew it in 3, but all of those are just old cases with one more dose. In 6 that grew an oxide or a nitride, it grew no metal, but nothing else either. For 7 precursors, its temperatures of decomposition were a mean 219 K from the published ones (42% of the absolute temperature; +162 K with its sign), or 120 K (23%; +40 K) if their carbon can become graphite, against 85 K for guessing their median. Many of the published ones are only upper bounds, and one is disputed. On the old cases, which are no test of the changes, it grew the metal in 19 of the 24 that did (RPBE in 4, and rev-vdW-DF2 in 2 if every adsorbate crowds every other), and wrongly in 3 of the 11 that didn't. It was off by 78 K (16%; +58 K) in 18 lowest reported temperatures of growth, against 47 K for guessing, and by 267 K (50%; +255 K) in 8 of decomposition, or 126 K (24%; +37 K) with graphite, against 86 K. Temperatures outside 50 to 650 °C count as those ends, and without graphite 9 of the 15 precursors didn't decompose below 650 °C. Most of the processes that grew the metal burn the ligands of Ru, Rh or Ir, and none confirms the model's growth from a chloride, or of a silicide or an aluminide. The model also missed our pass mark on published processes for Co, Cu, Ni, Pt, W and four nitrides, with no silicide or aluminide among them. They were listed beforehand, but the model was then changed after runs on closely related cycles, and a few weren't calculated. In rev-vdW-DF2 it grew the metal in 13 of 15 that did (7 if every adsorbate crowds every other, and 4 in RPBE), though two of those were only a Cu precursor's own decomposition. The count stayed at 13 until more of nitrogen's steps were added, which made it 14, but that came after these results had been seen, so the gain is no test. It grew the metal in just 2 of 12 more that had been set aside as poorer tests. It grew a conducting nitride in 2 of 10 that did, and only from 450 °C. Of 28 that gave an oxide, another nitride or nothing, it wrongly grew the conductor in 11 (4 with that crowding), and nothing in 14. With O₂ or O₃ as the only co-reactant, all 12 processes of Co, Cu, Ni and W really gave oxides, but it gave the metal in 7. It was off by a mean 122 K (23% of the absolute temperature; +89 K with its sign) in 11 lowest reported temperatures of growth, most of all on the nitrides, against 79 K for guessing their median. In 11 temperatures of decomposition, many only bounds and none on Cu or Ni, it was off by 264 K (51%; +264 K), or 135 K (26%; +84 K) with graphite, against 66 K. Those figures count as 650 °C the 2 that didn't grow below that, and the 7 that didn't decompose (1 with graphite)."], "members": [{"member": "RuAl(100)", "note": "Any metal from the precursor by itself grows at this compound face's rates, though it would soon cover the face, so such growth may be false. The precursor's carbon has no sink in the model's main runs, so any that stays shuts the face, and limits the growth by assumption. A lack of deposition by the precursor alone, or a window's upper end, is therefore no sign that it's stable. In the other limit, if its carbon can also become graphite with no barrier, which may be too easy, the precursor alone first goes on depositing at 475 °C in rev-vdW-DF2. Only bare C atoms and chains become graphite, so any other fragments can jam the face, and delay that by over 100 K.", "rev-vdW-DF2": 748.0, "r²SCAN+rVV10": 798.0, "optB88-vdW": 798.0, "RPBE": 848.0}, {"member": "RuAl(110)", "note": "Any metal from the precursor by itself grows at this compound face's rates, though it would soon cover the face, so such growth may be false. The precursor's carbon has no sink in the model's main runs, so any that stays shuts the face, and limits the growth by assumption. A lack of deposition by the precursor alone, or a window's upper end, is therefore no sign that it's stable. In the other limit, if its carbon can also become graphite with no barrier, which may be too easy, the precursor alone first goes on depositing at 300 °C in rev-vdW-DF2. Only bare C atoms and chains become graphite, so any other fragments can jam the face, and delay that by over 100 K. RuCl3 (which is assumed to be as volatile as RuI3) leaves as fast as its vapour pressure in the model allows at 425 to 525 °C in rev-vdW-DF2; 375 to 625 °C in r²SCAN+rVV10; 425 to 500 °C in optB88-vdW. That rate is an upper bound, and the pressure can be several powers of ten off, so any etching, onset or end of growth there is unsure.", "rev-vdW-DF2": 573.0, "r²SCAN+rVV10": 648.0, "optB88-vdW": 598.0, "RPBE": 523.0}], "agreement": {"margin": 25.0, "all methods but RPBE": {"on_each_member's_sign": {"agree": 2, "disagree": 0}, "on_each_pair's_order": {"agree": 1, "disagree": 0}}, "all methods": {"on_each_member's_sign": {"agree": 2, "disagree": 0}, "on_each_pair's_order": {"agree": 1, "disagree": 0}}, "r²SCAN+rVV10 against rev-vdW-DF2": {"on_each_member's_sign": {"agree": 2, "disagree": 0}, "on_each_pair's_order": {"agree": 1, "disagree": 0}, "mean_difference": 62.5, "mean_absolute_difference_as_percent_of_the_mean_size": 9.5, "mean_absolute_difference_in_changes_between_members_as_percent_of_their_mean_size": 14.3}, "optB88-vdW against rev-vdW-DF2": {"on_each_member's_sign": {"agree": 2, "disagree": 0}, "on_each_pair's_order": {"agree": 1, "disagree": 0}, "mean_difference": 37.5, "mean_absolute_difference_as_percent_of_the_mean_size": 5.7, "mean_absolute_difference_in_changes_between_members_as_percent_of_their_mean_size": 14.3}, "RPBE against rev-vdW-DF2": {"on_each_member's_sign": {"agree": 2, "disagree": 0}, "on_each_pair's_order": {"agree": 1, "disagree": 0}, "mean_difference": 25.0, "mean_absolute_difference_as_percent_of_the_mean_size": 11.4, "mean_absolute_difference_in_changes_between_members_as_percent_of_their_mean_size": 85.7}}}, {"quantity": "the lowest temperature at which the precursor by itself goes on depositing if its carbon can also become graphite with no barrier, in K", "methods_and_checks": ["Our own mean-field simulations of thermal ALD on one face of the film, every 25 °C from 50 to 650 °C, with rate constants from plane-wave DFT: rev-vdW-DF2's structures and vibrations, and each functional's single points. Doses are 10 Pa of the precursor for 2 s and 100 Pa of each co-reactant for 10 s. optB88-vdW is close kin to rev-vdW-DF2, and RPBE has no dispersion, which can give a molecule a false barrier to landing. The model has only the film's own surface and buries free carbon only where a quantity says so, so it can miss the decomposition that ends a real window. It assumes that by-products never return, so that an uphill cycle can run, that a dose of Si or B limits itself, and that just one layer of a compound film can react in a cycle, and mixes freely. It also assumes that H and a co-reactant's own species don't crowd the precursor's, though in DFT's layers they do. Many windows rest on that, so a note gives rev-vdW-DF2's value with shared crowding where it differs. Each cycle has its own list of steps, whose choice can change a carbon-bearing precursor's growth hundreds of times, and decide whether there is any. A full layer can jam, since a step's products need their whole size in it, which can give a false lack of growth. Growth can be very sensitive to those sizes: making one residue 7% smaller cut one cycle's a hundredfold, and giving fragments that differ only in H their own sizes, in place of one, moved some onsets by over 200 K, in several functionals alike. Growth counts as the film's where it's near its composition, the precursor doesn't go on depositing with its residues, and no one foreign solid stays favoured, with over one atom a nm² of its foreign elements on the face, through all the doses (in unlimited growth, the precursor's) of the last cycle, or of most of the last ones where they swing. One usually is after some dose, so a real film may be impure. Growth doesn't count as self-limited where a longer dose of the precursor, or of a co-reactant with Al or Zn, was found to raise the deposit steeply, to several layers. All four functionals put every checked deposition from a halide, a carbonyl or RuO4 too far uphill, by about half of its enthalpy's mean size, so a lack of growth, or etching, may be false even where they agree. This model missed our pass mark against published processes (70% of each outcome right, and temperatures within 50 K, better than guessing their median and 75% in order). So did an earlier version, whose cases guided its changes. It ran at its own doses, on flat faces, and is fitted to no case, but wasn't built blind to any. Growth counted, self-limited or not, at any temperature that the paper tried, unless one foreign solid stayed favoured. The figures are rev-vdW-DF2's. Its new cases are too few for a pass. Of 6 processes that grew the metal, it grew it in 3, but all of those are just old cases with one more dose. In 6 that grew an oxide or a nitride, it grew no metal, but nothing else either. For 7 precursors, its temperatures of decomposition were a mean 219 K from the published ones (42% of the absolute temperature; +162 K with its sign), or 120 K (23%; +40 K) if their carbon can become graphite, against 85 K for guessing their median. Many of the published ones are only upper bounds, and one is disputed. On the old cases, which are no test of the changes, it grew the metal in 19 of the 24 that did (RPBE in 4, and rev-vdW-DF2 in 2 if every adsorbate crowds every other), and wrongly in 3 of the 11 that didn't. It was off by 78 K (16%; +58 K) in 18 lowest reported temperatures of growth, against 47 K for guessing, and by 267 K (50%; +255 K) in 8 of decomposition, or 126 K (24%; +37 K) with graphite, against 86 K. Temperatures outside 50 to 650 °C count as those ends, and without graphite 9 of the 15 precursors didn't decompose below 650 °C. Most of the processes that grew the metal burn the ligands of Ru, Rh or Ir, and none confirms the model's growth from a chloride, or of a silicide or an aluminide. The model also missed our pass mark on published processes for Co, Cu, Ni, Pt, W and four nitrides, with no silicide or aluminide among them. They were listed beforehand, but the model was then changed after runs on closely related cycles, and a few weren't calculated. In rev-vdW-DF2 it grew the metal in 13 of 15 that did (7 if every adsorbate crowds every other, and 4 in RPBE), though two of those were only a Cu precursor's own decomposition. The count stayed at 13 until more of nitrogen's steps were added, which made it 14, but that came after these results had been seen, so the gain is no test. It grew the metal in just 2 of 12 more that had been set aside as poorer tests. It grew a conducting nitride in 2 of 10 that did, and only from 450 °C. Of 28 that gave an oxide, another nitride or nothing, it wrongly grew the conductor in 11 (4 with that crowding), and nothing in 14. With O₂ or O₃ as the only co-reactant, all 12 processes of Co, Cu, Ni and W really gave oxides, but it gave the metal in 7. It was off by a mean 122 K (23% of the absolute temperature; +89 K with its sign) in 11 lowest reported temperatures of growth, most of all on the nitrides, against 79 K for guessing their median. In 11 temperatures of decomposition, many only bounds and none on Cu or Ni, it was off by 264 K (51%; +264 K), or 135 K (26%; +84 K) with graphite, against 66 K. Those figures count as 650 °C the 2 that didn't grow below that, and the 7 that didn't decompose (1 with graphite)."], "members": [{"member": "RuAl(100)", "note": "Any metal from the precursor by itself grows at this compound face's rates, though it would soon cover the face, so such growth may be false. The precursor's carbon has no sink in the model's main runs, so any that stays shuts the face, and limits the growth by assumption. A lack of deposition by the precursor alone, or a window's upper end, is therefore no sign that it's stable. In the other limit, if its carbon can also become graphite with no barrier, which may be too easy, the precursor alone first goes on depositing at 475 °C in rev-vdW-DF2. Only bare C atoms and chains become graphite, so any other fragments can jam the face, and delay that by over 100 K.", "rev-vdW-DF2": 748.0, "r²SCAN+rVV10": 798.0, "optB88-vdW": 798.0, "RPBE": 848.0}, {"member": "RuAl(110)", "note": "Any metal from the precursor by itself grows at this compound face's rates, though it would soon cover the face, so such growth may be false. The precursor's carbon has no sink in the model's main runs, so any that stays shuts the face, and limits the growth by assumption. A lack of deposition by the precursor alone, or a window's upper end, is therefore no sign that it's stable. In the other limit, if its carbon can also become graphite with no barrier, which may be too easy, the precursor alone first goes on depositing at 300 °C in rev-vdW-DF2. Only bare C atoms and chains become graphite, so any other fragments can jam the face, and delay that by over 100 K. RuCl3 (which is assumed to be as volatile as RuI3) leaves as fast as its vapour pressure in the model allows at 425 to 525 °C in rev-vdW-DF2; 375 to 625 °C in r²SCAN+rVV10; 425 to 500 °C in optB88-vdW. That rate is an upper bound, and the pressure can be several powers of ten off, so any etching, onset or end of growth there is unsure.", "rev-vdW-DF2": 573.0, "r²SCAN+rVV10": 648.0, "optB88-vdW": 598.0, "RPBE": 523.0}], "agreement": {"margin": 25.0, "all methods but RPBE": {"on_each_member's_sign": {"agree": 2, "disagree": 0}, "on_each_pair's_order": {"agree": 1, "disagree": 0}}, "all methods": {"on_each_member's_sign": {"agree": 2, "disagree": 0}, "on_each_pair's_order": {"agree": 1, "disagree": 0}}, "r²SCAN+rVV10 against rev-vdW-DF2": {"on_each_member's_sign": {"agree": 2, "disagree": 0}, "on_each_pair's_order": {"agree": 1, "disagree": 0}, "mean_difference": 62.5, "mean_absolute_difference_as_percent_of_the_mean_size": 9.5, "mean_absolute_difference_in_changes_between_members_as_percent_of_their_mean_size": 14.3}, "optB88-vdW against rev-vdW-DF2": {"on_each_member's_sign": {"agree": 2, "disagree": 0}, "on_each_pair's_order": {"agree": 1, "disagree": 0}, "mean_difference": 37.5, "mean_absolute_difference_as_percent_of_the_mean_size": 5.7, "mean_absolute_difference_in_changes_between_members_as_percent_of_their_mean_size": 14.3}, "RPBE against rev-vdW-DF2": {"on_each_member's_sign": {"agree": 2, "disagree": 0}, "on_each_pair's_order": {"agree": 1, "disagree": 0}, "mean_difference": 25.0, "mean_absolute_difference_as_percent_of_the_mean_size": 11.4, "mean_absolute_difference_in_changes_between_members_as_percent_of_their_mean_size": 85.7}}}, {"quantity": "the width of the film's window of self-limited growth up to 400 °C, in K (25 for each temperature in it)", "methods_and_checks": ["Our own mean-field simulations of thermal ALD on one face of the film, every 25 °C from 50 to 650 °C, with rate constants from plane-wave DFT: rev-vdW-DF2's structures and vibrations, and each functional's single points. Doses are 10 Pa of the precursor for 2 s and 100 Pa of each co-reactant for 10 s. optB88-vdW is close kin to rev-vdW-DF2, and RPBE has no dispersion, which can give a molecule a false barrier to landing. The model has only the film's own surface and buries free carbon only where a quantity says so, so it can miss the decomposition that ends a real window. It assumes that by-products never return, so that an uphill cycle can run, that a dose of Si or B limits itself, and that just one layer of a compound film can react in a cycle, and mixes freely. It also assumes that H and a co-reactant's own species don't crowd the precursor's, though in DFT's layers they do. Many windows rest on that, so a note gives rev-vdW-DF2's value with shared crowding where it differs. Each cycle has its own list of steps, whose choice can change a carbon-bearing precursor's growth hundreds of times, and decide whether there is any. A full layer can jam, since a step's products need their whole size in it, which can give a false lack of growth. Growth can be very sensitive to those sizes: making one residue 7% smaller cut one cycle's a hundredfold, and giving fragments that differ only in H their own sizes, in place of one, moved some onsets by over 200 K, in several functionals alike. Growth counts as the film's where it's near its composition, the precursor doesn't go on depositing with its residues, and no one foreign solid stays favoured, with over one atom a nm² of its foreign elements on the face, through all the doses (in unlimited growth, the precursor's) of the last cycle, or of most of the last ones where they swing. One usually is after some dose, so a real film may be impure. Growth doesn't count as self-limited where a longer dose of the precursor, or of a co-reactant with Al or Zn, was found to raise the deposit steeply, to several layers. All four functionals put every checked deposition from a halide, a carbonyl or RuO4 too far uphill, by about half of its enthalpy's mean size, so a lack of growth, or etching, may be false even where they agree. This model missed our pass mark against published processes (70% of each outcome right, and temperatures within 50 K, better than guessing their median and 75% in order). So did an earlier version, whose cases guided its changes. It ran at its own doses, on flat faces, and is fitted to no case, but wasn't built blind to any. Growth counted, self-limited or not, at any temperature that the paper tried, unless one foreign solid stayed favoured. The figures are rev-vdW-DF2's. Its new cases are too few for a pass. Of 6 processes that grew the metal, it grew it in 3, but all of those are just old cases with one more dose. In 6 that grew an oxide or a nitride, it grew no metal, but nothing else either. For 7 precursors, its temperatures of decomposition were a mean 219 K from the published ones (42% of the absolute temperature; +162 K with its sign), or 120 K (23%; +40 K) if their carbon can become graphite, against 85 K for guessing their median. Many of the published ones are only upper bounds, and one is disputed. On the old cases, which are no test of the changes, it grew the metal in 19 of the 24 that did (RPBE in 4, and rev-vdW-DF2 in 2 if every adsorbate crowds every other), and wrongly in 3 of the 11 that didn't. It was off by 78 K (16%; +58 K) in 18 lowest reported temperatures of growth, against 47 K for guessing, and by 267 K (50%; +255 K) in 8 of decomposition, or 126 K (24%; +37 K) with graphite, against 86 K. Temperatures outside 50 to 650 °C count as those ends, and without graphite 9 of the 15 precursors didn't decompose below 650 °C. Most of the processes that grew the metal burn the ligands of Ru, Rh or Ir, and none confirms the model's growth from a chloride, or of a silicide or an aluminide. The model also missed our pass mark on published processes for Co, Cu, Ni, Pt, W and four nitrides, with no silicide or aluminide among them. They were listed beforehand, but the model was then changed after runs on closely related cycles, and a few weren't calculated. In rev-vdW-DF2 it grew the metal in 13 of 15 that did (7 if every adsorbate crowds every other, and 4 in RPBE), though two of those were only a Cu precursor's own decomposition. The count stayed at 13 until more of nitrogen's steps were added, which made it 14, but that came after these results had been seen, so the gain is no test. It grew the metal in just 2 of 12 more that had been set aside as poorer tests. It grew a conducting nitride in 2 of 10 that did, and only from 450 °C. Of 28 that gave an oxide, another nitride or nothing, it wrongly grew the conductor in 11 (4 with that crowding), and nothing in 14. With O₂ or O₃ as the only co-reactant, all 12 processes of Co, Cu, Ni and W really gave oxides, but it gave the metal in 7. It was off by a mean 122 K (23% of the absolute temperature; +89 K with its sign) in 11 lowest reported temperatures of growth, most of all on the nitrides, against 79 K for guessing their median. In 11 temperatures of decomposition, many only bounds and none on Cu or Ni, it was off by 264 K (51%; +264 K), or 135 K (26%; +84 K) with graphite, against 66 K. Those figures count as 650 °C the 2 that didn't grow below that, and the 7 that didn't decompose (1 with graphite)."], "members": [{"member": "RuAl(100)", "note": "Any metal from the precursor by itself grows at this compound face's rates, though it would soon cover the face, so such growth may be false. The precursor's carbon has no sink in the model's main runs, so any that stays shuts the face, and limits the growth by assumption. A lack of deposition by the precursor alone, or a window's upper end, is therefore no sign that it's stable. In the other limit, if its carbon can also become graphite with no barrier, which may be too easy, the precursor alone first goes on depositing at 475 °C in rev-vdW-DF2. Only bare C atoms and chains become graphite, so any other fragments can jam the face, and delay that by over 100 K. In rev-vdW-DF2 at 350 to 375 °C a dose converts or removes nearly all of the main solid in the one layer within reach, so with a deeper reach it might go on.", "rev-vdW-DF2": 0.0, "r²SCAN+rVV10": 0.0, "optB88-vdW": 0.0, "RPBE": 0.0}, {"member": "RuAl(110)", "note": "Any metal from the precursor by itself grows at this compound face's rates, though it would soon cover the face, so such growth may be false. The precursor's carbon has no sink in the model's main runs, so any that stays shuts the face, and limits the growth by assumption. A lack of deposition by the precursor alone, or a window's upper end, is therefore no sign that it's stable. In the other limit, if its carbon can also become graphite with no barrier, which may be too easy, the precursor alone first goes on depositing at 300 °C in rev-vdW-DF2. Only bare C atoms and chains become graphite, so any other fragments can jam the face, and delay that by over 100 K. AlCl3 or RuCl3 (which is assumed to be as volatile as RuI3) leaves as fast as its vapour pressure in the model allows at 425 to 525 °C in rev-vdW-DF2; 375 to 625 °C in r²SCAN+rVV10; 50 and 425 to 500 °C in optB88-vdW. That rate is an upper bound, and the pressure can be several powers of ten off, so any etching, onset or end of growth there is unsure. Growth counts as self-limited at 300 to 350 °C in RPBE, but may not be saturated, since at up to 100 K less the deposit rises steeply with a longer dose. At 175 °C in rev-vdW-DF2; 225 °C in r²SCAN+rVV10 the cycles don't settle, but swing, and their mean is given. Such swings need the model's uniform layer, and may not be real. In rev-vdW-DF2 at 150 to 400 °C a dose converts or removes nearly all of the main solid in the one layer within reach, so with a deeper reach it might go on.", "rev-vdW-DF2": 0.0, "r²SCAN+rVV10": 25.0, "optB88-vdW": 0.0, "RPBE": 0.0}], "agreement": {"margin": 25.0, "all methods but RPBE": {"on_each_member's_sign": {"agree": 0, "disagree": 0, "too_close_to_tell": 2}, "on_each_pair's_order": {"agree": 0, "disagree": 0, "too_close_to_tell": 1}}, "all methods": {"on_each_member's_sign": {"agree": 0, "disagree": 0, "too_close_to_tell": 2}, "on_each_pair's_order": {"agree": 0, "disagree": 0, "too_close_to_tell": 1}}, "r²SCAN+rVV10 against rev-vdW-DF2": {"on_each_member's_sign": {"agree": 0, "disagree": 0, "too_close_to_tell": 2}, "on_each_pair's_order": {"agree": 0, "disagree": 0, "too_close_to_tell": 1}, "mean_difference": 12.5, "mean_absolute_difference_as_percent_of_the_mean_size": null, "mean_absolute_difference_in_changes_between_members_as_percent_of_their_mean_size": null}, "optB88-vdW against rev-vdW-DF2": {"on_each_member's_sign": {"agree": 0, "disagree": 0, "too_close_to_tell": 2}, "on_each_pair's_order": {"agree": 0, "disagree": 0, "too_close_to_tell": 1}, "mean_difference": 0.0, "mean_absolute_difference_as_percent_of_the_mean_size": null, "mean_absolute_difference_in_changes_between_members_as_percent_of_their_mean_size": null}, "RPBE against rev-vdW-DF2": {"on_each_member's_sign": {"agree": 0, "disagree": 0, "too_close_to_tell": 2}, "on_each_pair's_order": {"agree": 0, "disagree": 0, "too_close_to_tell": 1}, "mean_difference": 0.0, "mean_absolute_difference_as_percent_of_the_mean_size": null, "mean_absolute_difference_in_changes_between_members_as_percent_of_their_mean_size": null}}}]}